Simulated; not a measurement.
{"formula": "Fr2BeH4", "space_group": "Pnma", "property": "effective masses", "method": {"name": "r²SCAN without spin–orbit coupling or phonons, as the bare bands' conductivity masses, averaged over each edge's carriers at 300 K", "program": "The DFT code and BoltzTraP2 26.3.1"}, "notes": ["A carrier's mass is the harmonic mean over directions.", "The distance to the next band is the least at one k-point, among the states within 0.1 eV of the edge.", "Spin–orbit coupling on its heavy atoms can change the masses markedly.", "Coordinates of k are in the reciprocal axes of the conventional cell.", "The remaining notes are on the crystal's structure and ground state.", "Rough estimates, from structures that learned potentials relaxed, put some other structures of this formula higher, and DFT didn't calculate them.", "Nearly all the compounds of Fr from which the hull is built are copies of like elements' compounds, so a missing competing phase is likelier than usual.", "The gap in r²SCAN is typically 20 to 30% too narrow, by our tests."], "caution": "Some of these results are doubtful; see the notes after them.", "values": {"electron_mass_mₑ": 0.72, "electron_masses_by_direction_mₑ": {"along a": 0.64, "along b": 0.66, "along c": 0.94}, "electron_density_of_states_mass_mₑ": 1.3, "effective_density_of_conduction_states_at_300_K_per_cm3": 3.7e+19, "conduction_bottom_at": "near k = (0.22, 0, 0)", "distance_to_the_next_conduction_band_eV": 0.0, "hole_mass_mₑ": 3.3, "hole_masses_by_direction_mₑ": {"along b": 2.2, "along c": 4.4, "along a": 4.5}, "hole_density_of_states_mass_mₑ": 3.7, "effective_density_of_valence_states_at_300_K_per_cm3": 1.8e+20, "valence_top_at": "Γ", "distance_to_the_next_valence_band_eV": 0.0}, "structure": {"cell": {"a": 8.561, "b": 6.206, "c": 10.882}, "sites": [["Fr", "4c", 0.011, 0.25, 0.1803], ["Fr", "4c", 0.3456, 0.25, 0.905], ["Be", "4c", 0.2502, 0.25, 0.5884], ["H", "4c", 0.1948, 0.25, 0.4603], ["H", "4c", 0.4213, 0.25, 0.5957], ["H", "8d", 0.1893, 0.0569, 0.6496]], "relaxed_in": "r²SCAN", "starting_structure": "a guess, made by putting other elements into another crystal's structure, with its cell estimated from like compounds, by learned potentials and a fit to DFT's volumes"}, "ground_state": {"method": "r²SCAN", "program": "dft", "energy_above_hull_meV_per_atom": 0, "magnetic_order": "none"}, "notes_on_the_results": {"notes": ["With spin–orbit coupling the valence top is at a point near k = (0, 0.5, 0.33), so the holes' masses may differ from these."], "on_the_method": {"known_error": "We have no test on bands as narrow as its holes', whose masses depend strongly on the functional, and whose real carriers often hop as small polarons, while in our tests the electrons' masses of 12 semiconductors were 8% off HSE06's."}}, "run_times": {"this_property": ["r²SCAN single point with band energies, 6 runs (28 atoms, 24 k-points): from 13 s (bands at 24 k-points) to 62 s (bands at 320 k-points) on 16 vCPUs, summing to 4.1 min.", "r²SCAN single point with band energies (28 atoms, 24 k-points, bands at 1 k-point): 40 s on 4 vCPUs (Intel Xeon).", "BoltzTraP2, band interpolation and Boltzmann transport (28 atoms, 14 bands, 569 irreducible k-points): 14 s on 4 vCPUs (AMD EPYC).", "Together these used 69 vCPU-minutes."]}}